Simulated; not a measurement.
{"series": "Thermal ALD from MoO2Cl2 and N2H4", "what_changes": "the film or its face", "about": "These values are gathered from the members' own records, and the series may have further members that aren't given here. A pair of members is compared in the methods that have both. The methods disagree on it if two put it in opposite orders, each by more than any stated margin, and it's otherwise too close to tell if one is within that margin. Signs are counted likewise. A percentage is null where the mean size is within the margin. Agreement between methods doesn't show that they're right.", "quantities": [{"quantity": "the width of the film's window of self-limited growth up to 400 °C, in K (25 for each temperature in it)", "methods_and_checks": ["Our own mean-field simulations of thermal ALD on one face of the film, every 25 °C from 50 to 650 °C, with rate constants from plane-wave DFT: rev-vdW-DF2's structures and vibrations, and each functional's single points. Doses are 10 Pa of the precursor for 2 s and 100 Pa of each co-reactant for 10 s. optB88-vdW is close kin to rev-vdW-DF2, and RPBE has no dispersion, which can give a molecule a false barrier to landing. The model has only the film's own surface and buries free carbon only where a quantity says so, so it can miss the decomposition that ends a real window. It assumes that by-products never return, so that an uphill cycle can run, that a dose of Si or B limits itself, and that just one layer of a compound film can react in a cycle, and mixes freely. It also assumes that H and a co-reactant's own species don't crowd the precursor's, though in DFT's layers they do. Many windows rest on that, so a note gives rev-vdW-DF2's value with shared crowding where it differs. Each cycle has its own list of steps, whose choice can change a carbon-bearing precursor's growth hundreds of times, and decide whether there is any. A full layer can jam, since a step's products need their whole size in it, which can give a false lack of growth. Growth can be very sensitive to those sizes: making one residue 7% smaller cut one cycle's a hundredfold, and giving fragments that differ only in H their own sizes, in place of one, moved some onsets by over 200 K, in several functionals alike. Growth counts as the film's where it's near its composition, the precursor doesn't go on depositing with its residues, and no one foreign solid stays favoured, with over one atom a nm² of its foreign elements on the face, through all the doses (in unlimited growth, the precursor's) of the last cycle, or of most of the last ones where they swing. One usually is after some dose, so a real film may be impure. Growth doesn't count as self-limited where a longer dose of the precursor, or of a co-reactant with Al or Zn, was found to raise the deposit steeply, to several layers. All four functionals put every checked deposition from a halide, a carbonyl or RuO4 too far uphill, by about half of its enthalpy's mean size, so a lack of growth, or etching, may be false even where they agree. This model missed our pass mark against published processes (70% of each outcome right, and temperatures within 50 K, better than guessing their median and 75% in order). So did an earlier version, whose cases guided its changes. It ran at its own doses, on flat faces, and is fitted to no case, but wasn't built blind to any. Growth counted, self-limited or not, at any temperature that the paper tried, unless one foreign solid stayed favoured. The figures are rev-vdW-DF2's. Its new cases are too few for a pass. Of 6 processes that grew the metal, it grew it in 3, but all of those are just old cases with one more dose. In 6 that grew an oxide or a nitride, it grew no metal, but nothing else either. For 7 precursors, its temperatures of decomposition were a mean 219 K from the published ones (42% of the absolute temperature; +162 K with its sign), or 120 K (23%; +40 K) if their carbon can become graphite, against 85 K for guessing their median. Many of the published ones are only upper bounds, and one is disputed. On the old cases, which are no test of the changes, it grew the metal in 19 of the 24 that did (RPBE in 4, and rev-vdW-DF2 in 2 if every adsorbate crowds every other), and wrongly in 3 of the 11 that didn't. It was off by 78 K (16%; +58 K) in 18 lowest reported temperatures of growth, against 47 K for guessing, and by 267 K (50%; +255 K) in 8 of decomposition, or 126 K (24%; +37 K) with graphite, against 86 K. Temperatures outside 50 to 650 °C count as those ends, and without graphite 9 of the 15 precursors didn't decompose below 650 °C. Most of the processes that grew the metal burn the ligands of Ru, Rh or Ir, and none confirms the model's growth from a chloride, or of a silicide or an aluminide. The model also missed our pass mark on published processes for Co, Cu, Ni, Pt, W and four nitrides, with no silicide or aluminide among them. They were listed beforehand, but the model was then changed after runs on closely related cycles, and a few weren't calculated. In rev-vdW-DF2 it grew the metal in 13 of 15 that did (7 if every adsorbate crowds every other, and 4 in RPBE), though two of those were only a Cu precursor's own decomposition. The count stayed at 13 until more of nitrogen's steps were added, which made it 14, but that came after these results had been seen, so the gain is no test. It grew the metal in just 2 of 12 more that had been set aside as poorer tests. It grew a conducting nitride in 2 of 10 that did, and only from 450 °C. Of 28 that gave an oxide, another nitride or nothing, it wrongly grew the conductor in 11 (4 with that crowding), and nothing in 14. With O₂ or O₃ as the only co-reactant, all 12 processes of Co, Cu, Ni and W really gave oxides, but it gave the metal in 7. It was off by a mean 122 K (23% of the absolute temperature; +89 K with its sign) in 11 lowest reported temperatures of growth, most of all on the nitrides, against 79 K for guessing their median. In 11 temperatures of decomposition, many only bounds and none on Cu or Ni, it was off by 264 K (51%; +264 K), or 135 K (26%; +84 K) with graphite, against 66 K. Those figures count as 650 °C the 2 that didn't grow below that, and the 7 that didn't decompose (1 with graphite)."], "members": [{"member": "Mo(110)", "note": "Near or below the simulated amounts of NH*, N* and O*, DFT's layers rebuild the face or react, so their saturation is unsure, and a real face may go on reacting.", "rev-vdW-DF2": 0.0, "r²SCAN+rVV10": 0.0, "optB88-vdW": 0.0, "RPBE": 0.0}, {"member": "Mo(111)", "note": "With shared crowding, 100 K. MoO2Cl leaves as fast as its vapour pressure in the model allows at 500 °C in r²SCAN+rVV10. That rate is an upper bound, and the pressure can be several powers of ten off, so any etching, onset or end of growth there is unsure. In rev-vdW-DF2 at 125 to 650 °C the cycles leave over 1.5 units of adsorbed oxide on each nm². Its crowding is from DFT's layers, which from 5 or 6 units a nm² are two storeys of linked oxide, so a real face may go on oxidising. Those curves are unsure among O*, and any oxyhalides keep their footprints. Near or below the simulated amounts of N*, DFT's layers rebuild the face or react, so their saturation is unsure, and a real face may go on reacting.", "rev-vdW-DF2": 0.0, "r²SCAN+rVV10": 0.0, "optB88-vdW": 0.0, "RPBE": 0.0}, {"member": "Mo(321)", "note": "In the model all sites are alike, and each fragment and top has the best place that was found, so on this face every site can act as the step's edge, and the terraces have no paths of their own. Near or below the simulated amounts of N* and O*, DFT's layers rebuild the face or react, so their saturation is unsure, and a real face may go on reacting.", "rev-vdW-DF2": 0.0, "r²SCAN+rVV10": 0.0, "optB88-vdW": 0.0, "RPBE": 0.0}, {"member": "β-Mo₂N(001)", "note": "On a nitride the model has only some of the states through which a real cycle may run, and the metal has to lose its halogens and organic ligands before it joins the film. That can decide the outcome, so a lack of growth may be false. In rev-vdW-DF2 a deposit of another composition grows at 400 to 650 °C, which doesn't count as the film. At 400 °C the solids gain 1.0 N for each Mo. MoO2Cl or MoOCl2 leaves as fast as its vapour pressure in the model allows at 450 °C in rev-vdW-DF2; 350 and 500 to 525 °C in r²SCAN+rVV10; 350 and 475 to 525 °C in optB88-vdW. That rate is an upper bound, and the pressure can be several powers of ten off, so any etching, onset or end of growth there is unsure. Near or below the simulated amounts of N*, DFT's layers rebuild the face or react, so their saturation is unsure, and a real face may go on reacting.", "rev-vdW-DF2": 0.0, "r²SCAN+rVV10": 0.0, "optB88-vdW": 0.0, "RPBE": 0.0}], "agreement": {"margin": 25.0, "all methods but RPBE": {"on_each_member's_sign": {"agree": 0, "disagree": 0, "too_close_to_tell": 4}, "on_each_pair's_order": {"agree": 0, "disagree": 0, "too_close_to_tell": 6}}, "all methods": {"on_each_member's_sign": {"agree": 0, "disagree": 0, "too_close_to_tell": 4}, "on_each_pair's_order": {"agree": 0, "disagree": 0, "too_close_to_tell": 6}}, "r²SCAN+rVV10 against rev-vdW-DF2": {"on_each_member's_sign": {"agree": 0, "disagree": 0, "too_close_to_tell": 4}, "on_each_pair's_order": {"agree": 0, "disagree": 0, "too_close_to_tell": 6}, "mean_difference": 0.0, "mean_absolute_difference_as_percent_of_the_mean_size": null, "mean_absolute_difference_in_changes_between_members_as_percent_of_their_mean_size": null}, "optB88-vdW against rev-vdW-DF2": {"on_each_member's_sign": {"agree": 0, "disagree": 0, "too_close_to_tell": 4}, "on_each_pair's_order": {"agree": 0, "disagree": 0, "too_close_to_tell": 6}, "mean_difference": 0.0, "mean_absolute_difference_as_percent_of_the_mean_size": null, "mean_absolute_difference_in_changes_between_members_as_percent_of_their_mean_size": null}, "RPBE against rev-vdW-DF2": {"on_each_member's_sign": {"agree": 0, "disagree": 0, "too_close_to_tell": 4}, "on_each_pair's_order": {"agree": 0, "disagree": 0, "too_close_to_tell": 6}, "mean_difference": 0.0, "mean_absolute_difference_as_percent_of_the_mean_size": null, "mean_absolute_difference_in_changes_between_members_as_percent_of_their_mean_size": null}}}]}